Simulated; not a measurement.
{"formula": "InMo4Se8", "space_group": "F-43m", "property": "effective masses", "method": {"name": "r²SCAN without spin–orbit coupling or phonons, as the bare bands' conductivity masses, averaged over each edge's carriers at 300 K", "program": "The DFT code and BoltzTraP2 26.3.1"}, "notes": ["The distance to the next band is the least at one k-point, among the states within 0.1 eV of the edge.", "The masses are averaged over magnetic domains.", "A density-of-states mass is that of one band with both spins which would hold as many carriers.", "Spin–orbit coupling on its heavy atoms can change the masses markedly.", "The moments are held in their order, which a real crystal may have lost at 300 K. Another order, even of nearly the same energy, can halve or double a heavy mass.", "The remaining notes are on the crystal's structure and ground state.", "r²SCAN can choose the wrong magnetic order, or give one to a crystal that really has none."], "caution": "Some of these results are doubtful; see the notes after them.", "values": {"electron_mass_mₑ": 11, "electron_density_of_states_mass_mₑ": 9.0, "effective_density_of_conduction_states_at_300_K_per_cm3": 6.7e+20, "conduction_bottom_at": "W", "distance_to_the_next_conduction_band_of_its_spin_eV": 0.7, "distance_to_the_conduction_bottom_of_the_other_spin_eV": 0.62, "hole_mass_mₑ": 7.8, "hole_density_of_states_mass_mₑ": 7.8, "effective_density_of_valence_states_at_300_K_per_cm3": 5.5e+20, "valence_top_at": "X", "distance_to_the_next_valence_band_of_its_spin_eV": 0.03, "distance_to_the_valence_top_of_the_other_spin_eV": 0.09}, "structure": {"cell": {"a": 10.394}, "sites": [["In", "4a", 0, 0, 0], ["Mo", "16e", 0.4011, 0.4011, 0.4011], ["Se", "16e", 0.1411, 0.1411, 0.1411], ["Se", "16e", 0.6335, 0.6335, 0.6335]], "relaxed_in": "r²SCAN", "starting_structure": "a guess, made by putting other elements into another crystal's structure, and relaxing or resizing it with learned potentials"}, "ground_state": {"method": "r²SCAN", "program": "dft", "energy_above_hull_meV_per_atom": 36, "magnetic_order": "ferromagnetic", "kind_of_order_is_decided_in_this_method": false}, "notes_on_the_results": {"notes": ["The conduction band comes within 0.02 eV of its bottom at X too.", "The gap of these bands, 0.36 eV, is well under HSE06's, 0.96, but HSE06 can overstate the gaps of such compounds, so either may be the nearer.", "The real crystal may be a metal, without these band edges.", "The remaining notes are on the crystal's structure and ground state.", "The magnetic order is undecided, since the lowest states are too close to rank with confidence.", "A distortion to a lower symmetry strains the crystal by up to 1.0% and shifts atoms by up to 0.05 Å, which is averaged out in the structure that is given.", "In r²SCAN, a gap as narrow as this crystal's is often half the real one, or less."], "on_the_method": {"known_error": "We have no test on magnets or on bands as narrow as its electrons' and holes', whose masses depend strongly on the functional, and whose real carriers often hop as small polarons."}}, "run_times": {"this_property": ["r²SCAN single point with band energies, 5 runs (13 atoms, 5×5×5 k-mesh, spin-polarised): from 32 s (bands at 38 k-points) to 3.3 min (bands at 221 k-points) on 16 vCPUs (Intel Xeon), summing to 8.7 min.", "BoltzTraP2, band interpolation and Boltzmann transport (13 atoms, 6 bands, 281 irreducible k-points): 6 s on 4 vCPUs (AMD EPYC).", "Together these used 2.3 vCPU-hours."]}}